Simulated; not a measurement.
{"formula": "Ti2AgAl3", "space_group": "R-3m", "property": "magnetic ground state among collinear orders", "method": {"name": "r²SCAN", "program": "dft", "known_error": "On metals with no moment on V to Ni or in an f shell in our tests, it told rightly whether a magnet has a net moment or is an antiferromagnet in 4 of 7, gave moments to 7 of 18 that have no magnetic order, and made weak magnets' moments several times too large. Its competing phases and elements may have used any of our builds. Put on one zero, their energies agreed within 0.13 meV per atom in nine of ten, but about one magnetic run in fifty ended in another state."}, "notes": ["The moments are spins alone, and a site's is that within a sphere whose radius is about 0.4 of its atom's shortest bond.", "r²SCAN can give a metal moments that are too large, or that the real one lacks, and can choose the wrong order."], "caution": "Some of these results are doubtful; see the notes after them.", "structure": {"cell": {"a": 5.231, "c": 12.339}, "sites": [["Ti", "6c", 0, 0, 0.3807], ["Ag", "3a", 0, 0, 0], ["Al", "9d", 0.5, 0, 0.5]], "relaxed_in": "r²SCAN", "starting_structure": "a guess, made by putting other elements into a known structure and scaling its cell"}, "values": {"magnetic_order": "ferromagnetic", "kind_of_order_is_decided_in_this_method": true, "net_moment_μB_per_formula_unit": 1.86, "magnetisation_T": 0.22, "site_moments_μB": {"Ti": 0.77}, "spin_polarisation_at_fermi_level_percent": -50, "list_of_orders": [{"order": "parallel spins", "energy_meV_per_magnetic_atom": 0}, {"order": "spins opposed in none of the Ti–Ti pairs at 2.94 Å, 1/3 at 3.24 Å and 2/3 at 6.09 Å", "energy_meV_per_magnetic_atom": 17.9}, {"order": "spins opposed in none of the Ti–Ti pairs at 2.94 Å, 1/3 at 3.24 Å and 1/3 at 6.09 Å", "energy_meV_per_magnetic_atom": 21}, {"order": "spins opposed in none of the Ti–Ti pairs at 2.94 Å, 2/3 at 3.24 Å and 2/3 at 6.09 Å", "energy_meV_per_magnetic_atom": 41}, {"order": "spins opposed in all of the Ti–Ti pairs at 2.94 Å, 1/3 at 3.24 Å and 1/3 at 6.09 Å (0.5 μB on Ti)", "energy_meV_per_magnetic_atom": 56}]}, "ground_state": {"method": "r²SCAN", "program": "dft", "energy_above_hull_meV_per_atom": 63}, "notes_on_the_results": {"notes": ["By their coarse meshes of k-points, the list's energies can be several meV off.", "The polarisation is averaged over about 0.1 eV, and is negative since it favours the minority spin.", "This is the lowest state found from ten collinear starts. The list's distances and energies, per Ti, are from rougher runs with fewer k-points, on the structure relaxed from parallel spins. With the two compared states relaxed and with the full k-points, the best other state lies 13.4 meV per Ti higher. The list leaves out further states, from +59 up."]}}